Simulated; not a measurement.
{"what": "One H atom of 5 eV hits a rearranged form of amorphous Si₃N₄ with F and NH, along the normal, as an ion from a plasma would", "aimed_at": "point 1 of an evenly scattered sequence", "series": "Other records change one of the energy, the projectile, the angle, the aim and the surface.", "method": "Born–Oppenheimer dynamics on r²SCAN forces from plane-wave PAW DFT in VASP, at a cutoff of 400 eV, with the PAW files Si_GW, N_GW_new, H_GW and F_GW_new, the Γ point, Gaussian smearing of 0.08 eV and no dipole correction. Our script moved the atoms by velocity Verlet, with a varying time step. The slab was relaxed in r²SCAN, to forces of 0.02 eV/Å, and starts at rest, with no thermal or zero-point motion. The H arrives as a neutral atom with 5 eV far from the surface, and stands for an ion that has been neutralised on its way in. It starts spin-polarised, and the total spin is free to change. The atoms at the slab's back are on weak springs, with friction and a mass of at least 16 daltons, so that they take up the shock as a deep solid would. Atoms over 6.1 Å to the side of the first contact have a weaker friction, which takes up what would have spread sideways, unless the projectile has touched them or they're off their sites. Spin-polarised states are tried as atoms come loose. They're also tried every 70 steps while a bond is broken. If a trial's state is lower, and the atom or group that gains the moment is loose, that gets the difference back as motion, having been pulled back by too high a state. Otherwise the difference is lost. Whatever comes clear of the slab is taken out of the cell, and its energy is corrected for the rest of its way by calculating it and the slab apart. The run ends 60 fs after the last atom had 1 eV or was on its way out, or at a limit of time or steps. It goes on for up to 510 fs after the hardest collision while a halogen, or a projectile heavier than He, is driven in and most of the energy is potential, since it may then rebound. If a bond has changed, an atom other than H is over 2 Å from its place, or the slab has gained or lost an atom, it's then relaxed with its back held, which is a sudden quench.", "surface": "The slab was cut from a glass that learned NEP potentials quenched from the melt, and that r²SCAN+rVV10 relaxed to zero stress. Its lower part is held, and the cut bonds there are capped with H. The learned PET-MAD-S 1.6 annealed both the glass and the slab's top, and r²SCAN+rVV10 then chose among several forms. This is one patch of 1.2 nm² of one glass, whose sites differ from each other and from other patches'. Its top has tetrahedra that share an edge, which may be unusually reactive. All that, and any count in its name, describes the surface as it was first made. A further search with nothing added, on learned potentials and then in DFT, found a rearranged form, which is the start here. Its energy against the first, in eV a cell, is -0.44 in r²SCAN+rVV10, -0.82 in RPBE and -0.46 in rev-vdW-DF2. Back bonds broken: 2 Si–N. New ones: 2 Si–N. Pairs of tetrahedra that share an edge, which may be unusually reactive: 6, against 5 at first. A real surface needn't have this form. For this impact it was repeated sideways, to 2 times the area. The cell is Si₆₂N₈₂F₁₀H₃₆, over 233 Å², and 8.8 Å thick. Here only 54 atoms count as its back, and the rest are free.", "known_errors": "This is one trajectory, and no yield or mean. The first collision changes smoothly with the aim and the energy, but what leaves and what damage stays can change wholly with a shift of a few tenths of an Å, as a real surface's vibrations would bring. The surface is undamaged, where one under a plasma is soon disordered. The electrons stay in their ground state, so an ion's neutralisation energy and any heating of the electrons are left out. Along the part of its path that lies no more than 1 Å outside the slab, Lindhard and Scharff's formula puts the projectile's loss to them at 1.0 eV (20% of its energy), which is only a rough guide for so slow an atom, and ignores the slab's gap, which should lessen it. The usual cells' sizes and frictions were tested with the learned potential NEP89 and a ZBL repulsion, on 780 impacts of Ar at 25 to 75 eV on 13 surfaces, against cells of about 800 to 1,500 atoms, which for the amorphous ones were wider but no deeper. The projectile's fate was the same in 97%, and the energy that it kept differed by a mean 0.4% of the impact's. Where either cell lost an atom off its top, both lost as many in about 70%. The counts of broken bonds differed by 28% of their mean. This sort of impact hasn't been checked against measurements.", "doubts": ["Some of these results are doubtful; see the notes after them."], "depths": "Depths count down from the host's top, which is the highest atom of its own elements in the slab at rest, outside any loose molecule, and are negative above that. Bonds are judged by distance.", "first_atoms_near_the_line_of_flight_in_r²SCAN": [{"atom": "H", "depth_Å": -0.65, "off_the_line_by_Å": 1.77, "bonded_to": "1 N", "its_shortest_bond_Å": 1.01, "Bader_charge_e": 0.51}, {"atom": "N", "depth_Å": 0.0, "off_the_line_by_Å": 1.3, "bonded_to": "2 Si and 1 H", "its_shortest_bond_Å": 1.01, "Bader_charge_e": -2.01}, {"atom": "Si", "depth_Å": 1.37, "off_the_line_by_Å": 0.42, "bonded_to": "4 N", "its_shortest_bond_Å": 1.68, "Bader_charge_e": 3.08}, {"atom": "N", "depth_Å": 0.98, "off_the_line_by_Å": 1.44, "bonded_to": "2 Si and 1 H", "its_shortest_bond_Å": 1.02, "Bader_charge_e": -2.07}], "outcome_in_r²SCAN": "The H is reflected, and keeps 4.30 eV (86.1% of its energy). Nothing else leaves within 99 fs. No bond is left broken or new.", "the_trajectory_in_r²SCAN": {"fs": 99, "steps": 161, "the_projectile's_greatest_depth_Å": 0.45, "its_closest_approaches_Å": {"F": 1.36, "H": 1.39, "N": 1.41, "Si": 1.27}, "what_came_clear": [{"what": "H", "through": "the top", "clear_after_fs": 38, "kinetic_energy_far_away_eV": 4.3, "degrees_from_the_normal": 46, "turned_by_degrees": 134, "cost_of_the_rest_of_its_way_when_taken_out_eV": 0.02}], "greatest_kinetic_energy_of_one_of_the_slab's_atoms_eV": {"Si": {"in_the_trajectory": 0.1, "from_a_head-on_collision_of_two_free_atoms": 0.67}, "N": {"in_the_trajectory": 0.09, "from_a_head-on_collision_of_two_free_atoms": 1.25}, "F": {"in_the_trajectory": 0.04, "from_a_head-on_collision_of_two_free_atoms": 0.96}, "H": {"in_the_trajectory": 0.07, "from_a_head-on_collision_of_two_free_atoms": 5.0}}, "where_the_energy_is_at_the_end_eV": {"the_motion_of_all_that_left": 4.31, "the_motion_of_all_that_stayed": 0.29, "potential_energy": 0.29, "taken_up_by_friction": 0.02, "lost_by_the_total's_error": 0.09}, "some_steps": {"columns": ["fs", "the projectile's depth, Å", "its kinetic energy, eV", "its nearest atom, Å", "the slab's kinetic energy, eV", "the potential energy, eV"], "rows": [[0.3, -2.86, 5.02, "H 2.83", 0.0, -0.02], [2.3, -2.23, 5.01, "H 2.37", 0.0, -0.02], [4.4, -1.6, 4.94, "H 2.01", 0.0, 0.06], [6.4, -0.97, 4.54, "N 1.63", 0.0, 0.45], [8.7, -0.35, 3.55, "N 1.41", 0.02, 1.42], [11.4, 0.24, 1.83, "Si 1.31", 0.09, 3.06], [12.4, 0.37, 1.51, "Si 1.27", 0.16, 3.32], [14.7, 0.45, 2.87, "H 1.40", 0.31, 1.78], [19.4, 0.3, 4.28, "H 1.75", 0.23, 0.44], [26.0, -0.1, 4.0, "F 1.71", 0.23, 0.7], [33.1, -1.04, 4.1, "F 1.81", 0.35, 0.46], [37.5, -1.92, 4.33, "F 2.87", 0.25, 0.34], [77.5, null, null, null, 0.34, 0.26]]}}, "the_hardest_collision": {"about": "The step with the greatest force on the projectile, before anything had left. Its potential energy counts from the slab at rest and the projectile far away, and is a single point in each method on r²SCAN's structures.", "fs": 12.4, "depth_Å": 0.37, "nearest_atom": "Si", "distance_Å": 1.27, "r²SCAN_force_eV_per_Å": 9.0, "the_projectile's_kinetic_energy_eV": 1.51, "potential_energy_eV": {"r²SCAN": 3.31, "r²SCAN+rVV10": 3.28, "PBEsol": 3.08, "RPBE": 3.46}, "the_methods'_spread": "0.38 eV, which is 8% of the impact's energy"}, "starting_structure": {"about": "36 atoms at and beneath the first contact, relaxed in r²SCAN. All places are in Cartesian Å, with x and y from the aim, and z from the host's top. The line of flight crosses x = y = 0 at z = 2.67.", "cell": [[-10.136, 10.854, 0.0], [-11.321, -10.854, 0.0], [0.0, 0.0, 22.8]], "r²SCAN_gap_on_these_k-points_eV": 4.48, "atoms": ["H 1.49 -0.95 0.65", "N 1.28 -0.20 0.00", "F 1.65 -3.77 -0.33", "F -3.66 -1.54 -0.37", "H -2.06 2.84 -0.58", "N 3.06 2.09 -0.68", "H -1.74 0.68 -0.75", "Si 2.14 3.57 -0.82", "N -1.41 -0.26 -0.98", "H -1.80 -3.53 -0.99", "Si 2.36 0.56 -1.05", "N -2.57 2.37 -1.32", "Si 0.22 -0.36 -1.37", "Si -2.55 -1.38 -1.52", "N -1.79 -2.87 -1.76", "N 0.68 3.47 -1.82", "N 3.39 -0.63 -1.93", "N 1.11 0.87 -2.20", "N 0.69 -1.73 -2.31", "Si -0.39 -2.98 -2.75", "N 2.69 -3.32 -2.77", "Si -2.07 2.64 -2.95", "Si 2.30 -1.60 -2.96", "N -3.25 -0.99 -3.03", "Si 0.71 2.27 -3.12", "N 3.44 1.85 -3.31", "N -0.81 1.72 -3.71", "N -3.40 2.07 -3.86", "Si -3.72 0.37 -4.04", "N -0.60 -2.65 -4.40", "N 1.35 3.30 -4.52", "N 2.69 -0.82 -4.55", "Si -1.13 1.01 -5.31", "N -2.61 0.09 -5.33", "Si -0.19 -1.79 -5.86", "N -0.08 -0.10 -6.10"]}, "notes_on_the_results": {"doubts": ["The total energy's final error, of 0.09 eV (2% of the impact's energy), is over a tenth of the little that the projectile lost."]}, "run_times": ["r²SCAN relaxation in VASP, 2 runs (190 atoms): 3,212 to 3,741 s each on 32 vCPUs (AMD EPYC, Intel Xeon).", "single points of a free atom or molecule in VASP, in several spin states (r²SCAN) (1 atoms): 30 s on 16 vCPUs (AMD EPYC).", "a leg of a r²SCAN trajectory in VASP, 4 runs (191 atoms): 3,675 to 8,064 s each on 32 vCPUs (AMD EPYC, Intel Xeon).", "single points in VASP (r²SCAN, r²SCAN+rVV10, PBEsol, RPBE), 2 runs (190 to 191 atoms): 456 to 640 s each on 32 vCPUs (AMD EPYC, Intel Xeon).", "single points of a free atom or molecule in VASP, in several spin states (r²SCAN, r²SCAN+rVV10, PBEsol, RPBE) (1 atoms): 65 s on 16 vCPUs (AMD EPYC).", "r²SCAN single point in VASP, with Bader's charges by critic2 (190 atoms): 361 s on 32 vCPUs (AMD EPYC)."]}